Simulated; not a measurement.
{"series": "Local modes of Zr_Y–O_i in bixbyite Y₂O₃, by charge", "what_changes": "the charge", "about": "These values are gathered from the members' own records, and the series may have further members that aren't given here. A pair of members is compared in the methods that have both. The methods disagree on it if two put it in opposite orders, each by more than any stated margin, and it's otherwise too close to tell if one is within that margin. Signs are counted likewise. A percentage is null where the mean size is within the margin. Agreement between methods doesn't show that they're right.", "quantities": [{"quantity": "the harmonic wavenumber of the highest local vibrational mode of the defect's light atoms and their neighbours, in cm⁻¹", "methods_and_checks": ["Plane-wave PAW DFT in VASP, by finite displacements, in cells of 64 to 224 sites. Each method relaxes the defect itself, on one fixed lattice. A mode counts as local only outside the host's phonon bands, so a defect with none may still vibrate faster than one whose mode lies in a gap between them. Another method's value is for the mode that is highest in r²SCAN, though it may not be that method's own highest. It's r²SCAN's value times their ratio, which may be from a smaller cell or fewer k-points. A small v is a vacancy. For modes of heavier atoms, r²SCAN passed a check against 45 measured lines in semiconductors, with none in an oxide. It found no mode for one. Its harmonic values of the rest were 2.0% off on average and 9% at worst, and its changes between defects in one host were 8% off, with the right sign in 269 of the 270 that were over 3%. HSE06 was about 2% off, and PBEsol and RPBE 3 to 4% too low."], "members": [{"member": "-2", "note": "In r²SCAN it lies 9% above the host's phonon bands. The light atom with the largest share is O (35%), which is nearest to Zr at 2.06 Å and Y at 2.25 Å.", "r²SCAN": 676.0, "HSE06": 680.0, "PBEsol": 651.0, "RPBE": 663.0}, {"member": "-1", "note": "In r²SCAN it lies 9% above the host's phonon bands. The light atom with the largest share is O (36%), which is nearest to Zr at 2.06 Å and Y at 2.26 Å.", "r²SCAN": 677.0, "HSE06": 682.0, "PBEsol": 654.0, "RPBE": 665.0}, {"member": "+1", "note": "In r²SCAN it lies 48% above the host's phonon bands. The light atom with the largest share is O (47%), which is nearest to O at 1.48 Å and Zr at 2.14 Å.", "r²SCAN": 918.0, "HSE06": 1003.0, "PBEsol": 911.0, "RPBE": 881.0}], "agreement": {"margin": 10.0, "all methods": {"on_each_member's_sign": {"agree": 3, "disagree": 0}, "on_each_pair's_order": {"agree": 2, "disagree": 0, "too_close_to_tell": 1}}, "HSE06 against r²SCAN": {"on_each_member's_sign": {"agree": 3, "disagree": 0}, "on_each_pair's_order": {"agree": 2, "disagree": 0, "too_close_to_tell": 1}, "mean_difference": 31.3, "mean_absolute_difference_as_percent_of_the_mean_size": 4.1, "mean_absolute_difference_in_changes_between_members_as_percent_of_their_mean_size": 33.5}, "PBEsol against r²SCAN": {"on_each_member's_sign": {"agree": 3, "disagree": 0}, "on_each_pair's_order": {"agree": 2, "disagree": 0, "too_close_to_tell": 1}, "mean_difference": -18.3, "mean_absolute_difference_as_percent_of_the_mean_size": 2.4, "mean_absolute_difference_in_changes_between_members_as_percent_of_their_mean_size": 7.4}, "RPBE against r²SCAN": {"on_each_member's_sign": {"agree": 3, "disagree": 0}, "on_each_pair's_order": {"agree": 2, "disagree": 0, "too_close_to_tell": 1}, "mean_difference": -20.7, "mean_absolute_difference_as_percent_of_the_mean_size": 2.7, "mean_absolute_difference_in_changes_between_members_as_percent_of_their_mean_size": 10.3}}}]}